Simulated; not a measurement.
{"material": "P6₃/mmc Be(0001) on I4/mmm Sr₂ZnN₂(001)", "family": "metals on semiconductors and insulators", "design": {"substrate": "Sr2ZnN2", "film": "Be", "fit": 1}, "method": "One abrupt interface between two stoichiometric slabs in vacuum, at 0 K, with the film strained to the substrate. Indices are on the axes of each space group's standard setting. Each crystal was relaxed beforehand in r²SCAN+rVV10 in VASP. The learned potential PET-MAD ranked its faces and endings, and with D3 chose the arrangement, and but for magnetic metals and some other magnets set the film's thinning and inner displacements and each slab's far face, which DFT holds as they are. r²SCAN+rVV10 in our DFT code (PAW, 480 eV, dipole correction) relaxed up to 6 Å on each side of the interface, and the same atoms of each slab alone, for up to three pairs of endings. The values are those of the pair with the highest work of separation less the cost of its two cuts, which is the potential's less what the bare slabs gain in DFT. Band edges are those of the unstrained bulk crystals in HSE06, plus any spin–orbit shift from r²SCAN in VASP, lined up by the atoms' potentials in each slab's middle, and followed to the interface along any field there.", "check_against_measurements": {"summary": "The barriers were compared with published measurements on 249 pairs, whatever face was measured and with a pair's two barriers related by its measured gap, and were 0.45 eV off for electrons and 0.53 for holes (root mean square), with the largest misses on wide gaps. Their differences between two substrates under one metal beat predicting none, though for electrons only narrowly without the gaps of over 5 eV, but those between two metals on one substrate didn't: they were 0.44 eV off against 0.38, though 70% of those measured at 0.2 eV or more had the right sign. The works were compared with those of 62 pairs, mostly from liquid drops on ceramics or glass and then raised by 28% (the median by which the solid metals' calculated surface energies exceed their liquids' measured surface tensions), and were 0.76 J/m² too high on average, most of all on nitrides, SiC and diamond, and their differences were worse than predicting none (1.04 against 0.54 J/m²). The dipole is unchecked. Where two metals' barriers were calculated to differ by 0.65 eV or more, the measured difference was typically a third of that, so a ranking of metals is the calculation's, and may not hold in real contacts. The 25 electron barriers that were calculated at 0.6 eV or less, with 1.5 eV or more for holes, were 0.5 eV too low on average. About a fifth of the library was added after this comparison: most of its magnets, ordered alloys and semimetals, every crystal of over 24 atoms, and those with Pr, Nd or a noble gas. Eleven electron barriers with those metals, seven of them Cr's, were then 0.77 eV off, or 0.43 without Cr on BN, which was 2.2 eV too low. Three more were stopped unfinished.", "properties": {"electron barrier": {"bar": "missed, with an error in a change of substrate of 0.63 eV, against a bar of 0.40 and 1.31 for predicting no change", "least_change_taken_as_resolved": "0.65 eV"}, "hole barrier": {"bar": "missed, with an error in a change of substrate of 0.80 eV, against a bar of 0.40 and 1.71 for predicting no change", "least_change_taken_as_resolved": "0.8 eV"}}, "failed": {"a barrier's change between two metals on one substrate": "an error of 0.44 eV, against a bar of 0.40 and 0.38 for predicting no change", "work of separation": "an error in a change of 1.04 J/m², against a bar of 0.45 and 0.54 for predicting no change"}}, "known_limit": "Against measurements of liquid metals on crystals with a gap, this method's works of separation did worse than predicting no change. They are those of ideal, clean faces, and can be many times the measured ones, above all on diamond, SiC and nitrides. Our DFT code often warns that a k-mesh, which is shifted off Γ, lacks the crystal's symmetry. For 107 bulk crystals with that warning, the HSE06 gaps were within 0.1 eV of VASP's. Its effect on the slabs is untested.", "warnings": ["Nothing tests how far the two crystals would react in time, or whether this interface could be grown. Other faces, endings or oxygen contents can give very different values."], "caution": "Some of these results are doubtful; see the notes after them.", "substrate": {"formula": "Sr2ZnN2", "space_group": "I4/mmm", "lattice_lengths_A": [3.841, 3.841, 12.784], "face": "(001)", "cells_in_the_ending": 1, "outer_planes_before_relaxing": "SrN, Zn at 2.0 Å", "on_the_relaxed_bare_face": "each element's outermost atom lies at a depth of 0.0 Å for Sr, 0.2 Å for N and 2.1 Å for Zn", "hse06_gap_eV": 1.62, "r2scan_rvv10_gap_without_spin_orbit_coupling_eV": 1.08, "spin_orbit_coupling_included": true, "bare_ionisation_energy_eV": 2.22, "bare_electron_affinity_eV": 0.6}, "film": {"formula": "Be", "space_group": "P6_3/mmc", "lattice_lengths_A": [2.261, 2.261, 3.574], "face": "(0001)", "cells_in_the_ending": 1, "outer_planes_before_relaxing": "Be, Be at 1.8 Å", "note": "The lattice lengths are the unstrained crystal's, and the bare levels the strained film's.", "bare_work_function_eV": 5.42}, "fit": "10 cells of Be(0001) on 3 of Sr₂ZnN₂(001), with [1-100] along [010], in 44.3 Å² and 120 atoms; the film is strained by +1.9% and −1.9% in the plane and +0.1% along its normal", "values": {"electron_barrier_eV": 1.28, "hole_barrier_eV": 0.34, "work_of_separation_J_per_m2": 1.03, "shortest_distance_across_A": 3.14, "interface_dipole_eV": 3.54}, "standard_errors": {"electron_barrier_eV": 0.2, "hole_barrier_eV": 0.2, "interface_dipole_eV": 0.2}, "definitions": {"electron_barrier_eV": "The substrate's conduction edge less the Fermi level.", "hole_barrier_eV": "The Fermi level less the substrate's valence edge.", "work_of_separation_J_per_m2": "The energy to part the interface into two relaxed slabs, with the film still strained.", "shortest_distance_across_A": "The shortest distance between an atom of the substrate and one of the film.", "interface_dipole_eV": "How far joining raises the film's levels against the substrate's, from where a common vacuum level puts them.", "standard_errors": "Rough allowances for tied endings, a field in a slab, charge in r²SCAN's bands or a semimetal's gap on the k-mesh. They aren't statistical, and leave out the method's own error."}, "search": ["the learned potential PET-MAD, with D3's dispersion, relaxed 32 placings, and has a work of separation of 1.00 J/m² for this one", "Sr₂ZnN₂ ends, before relaxing and in one cell of its face, in SrN, Zn at 2.0 Å", "Be ends, before relaxing and in one cell of its face, in Be, Be at 1.8 Å"], "other_endings": [], "bonding": "shortest distance across 3.14 Å (Be–Sr, the film's atom first); contacts within 1.17 times their covalent radii and 0.7 Å of both atoms' shortest: Be–Sr 9.0 per nm² at 3.14–3.32 Å", "structure": {"cell_A": [[3.841, 0.0, 0.0], [0.0, 11.524, 0.0], [0.0, 0.0, 50.4]], "symbols": "Sr N Zn N Sr Sr N Zn N Sr Sr N Zn N Sr Sr N Zn N Sr Sr N Zn N Sr Sr N Zn N Sr Sr N Zn N Sr Sr N Zn N Sr Sr N Zn N Sr Sr N Zn N Sr Sr N Zn N Sr Sr N Zn N Sr Be Be Be Be Be Be Be Be Be Be Be Be Be Be Be Be Be Be Be Be Be Be Be Be Be Be Be Be Be Be Be Be Be Be Be Be Be Be Be Be Be Be Be Be Be Be Be Be Be Be Be Be Be Be Be Be Be Be Be Be", "substrate_atoms": 60, "positions_from_the_learned_potential_A": [[0.01, 3.84, 7.43], [1.92, 1.92, 7.72], [1.92, 1.92, 9.54], [1.92, 1.92, 11.36], [3.84, 3.84, 11.54], [1.92, 1.92, 13.89], [3.84, 3.84, 14.08], [3.84, 3.84, 15.91], [3.84, 3.84, 17.74], [1.92, 1.92, 17.93], [3.84, 3.84, 20.28], [1.92, 1.92, 20.48], [1.92, 1.92, 22.3], [1.92, 1.92, 24.13], [3.84, 3.84, 24.32], [1.92, 1.92, 26.7], [3.84, 3.84, 26.82], [3.83, 11.51, 28.63], [3.82, 11.48, 30.42], [1.91, 1.87, 30.94], [0.01, 7.68, 7.43], [1.92, 5.76, 7.72], [1.92, 5.76, 9.54], [1.92, 5.76, 11.36], [3.84, 7.68, 11.54], [1.92, 5.76, 13.89], [3.84, 7.68, 14.08], [3.84, 7.68, 15.91], [3.84, 7.68, 17.74], [1.92, 5.76, 17.93], [3.84, 7.68, 20.28], [1.92, 5.76, 20.48], [1.92, 5.76, 22.3], [1.92, 5.76, 24.13], [3.84, 7.68, 24.32], [1.92, 5.76, 26.7], [3.84, 7.68, 26.81], [3.83, 3.83, 28.65], [3.82, 3.8, 30.44], [1.92, 5.74, 30.94], [0.01, 0.0, 7.43], [1.92, 9.6, 7.72], [1.92, 9.6, 9.54], [1.92, 9.6, 11.36], [3.84, 11.52, 11.54], [1.92, 9.6, 13.89], [3.84, 11.52, 14.08], [3.84, 11.52, 15.91], [3.84, 11.52, 17.74], [1.92, 9.6, 17.93], [3.84, 11.52, 20.28], [1.92, 9.6, 20.48], [1.92, 9.6, 22.3], [1.92, 9.6, 24.13], [3.84, 11.52, 24.32], [1.92, 9.6, 26.7], [3.84, 0.0, 26.81], [3.84, 7.67, 28.64], [3.83, 7.65, 30.43], [1.89, 9.57, 30.91], [2.53, 4.9, 42.97], [1.92, 6.06, 41.14], [2.53, 4.9, 39.36], [1.93, 6.06, 37.58], [2.54, 4.91, 35.8], [1.93, 6.06, 34.05], [2.53, 7.21, 42.97], [1.92, 8.36, 41.14], [2.53, 7.21, 39.36], [1.93, 8.36, 37.58], [2.54, 7.21, 35.79], [1.93, 8.36, 33.99], [0.61, 6.05, 42.97], [0.0, 7.21, 41.14], [0.61, 6.06, 39.36], [0.01, 7.21, 37.57], [0.61, 6.06, 35.79], [0.01, 7.2, 33.88], [2.53, 9.51, 42.97], [1.92, 10.66, 41.14], [2.53, 9.51, 39.36], [1.93, 10.66, 37.58], [2.54, 9.52, 35.8], [1.93, 10.68, 34.0], [0.61, 8.36, 42.97], [0.0, 9.51, 41.14], [0.61, 8.36, 39.36], [0.01, 9.51, 37.58], [0.61, 8.36, 35.78], [0.01, 9.52, 33.96], [2.53, 0.29, 42.97], [1.92, 1.45, 41.14], [2.53, 0.29, 39.36], [1.93, 1.45, 37.58], [2.54, 0.3, 35.79], [1.93, 1.45, 34.04], [0.61, 10.66, 42.97], [0.0, 0.29, 41.14], [0.61, 10.67, 39.36], [0.01, 0.29, 37.57], [0.61, 10.67, 35.78], [0.01, 0.31, 33.88], [2.53, 2.6, 42.97], [1.92, 3.75, 41.14], [2.53, 2.6, 39.36], [1.93, 3.75, 37.58], [2.54, 2.6, 35.8], [1.93, 3.76, 33.97], [0.61, 1.44, 42.97], [0.0, 2.6, 41.14], [0.61, 1.45, 39.36], [0.01, 2.6, 37.58], [0.61, 1.45, 35.79], [0.01, 2.6, 33.94], [0.61, 3.75, 42.97], [0.0, 4.9, 41.14], [0.61, 3.75, 39.36], [0.01, 4.9, 37.58], [0.62, 3.75, 35.78], [0.01, 4.92, 33.94]], "relaxed_positions_A": [[0.01, 3.84, 7.43], [1.92, 1.92, 7.72], [1.92, 1.92, 9.54], [1.92, 1.92, 11.36], [3.84, 3.84, 11.54], [1.92, 1.92, 13.89], [3.84, 3.84, 14.08], [3.84, 3.84, 15.91], [3.84, 3.84, 17.74], [1.92, 1.92, 17.93], [3.84, 3.84, 20.28], [1.92, 1.92, 20.48], [1.92, 1.92, 22.3], [1.92, 1.92, 24.13], [3.84, 3.84, 24.32], [1.92, 1.92, 26.69], [3.84, 3.84, 26.82], [3.84, 11.51, 28.65], [3.83, 11.5, 30.44], [1.92, 1.89, 30.93], [0.01, 7.68, 7.43], [1.92, 5.76, 7.72], [1.92, 5.76, 9.54], [1.92, 5.76, 11.36], [3.84, 7.68, 11.54], [1.92, 5.76, 13.89], [3.84, 7.68, 14.08], [3.84, 7.68, 15.91], [3.84, 7.68, 17.74], [1.92, 5.76, 17.93], [3.84, 7.68, 20.28], [1.92, 5.76, 20.48], [1.92, 5.76, 22.3], [1.92, 5.76, 24.13], [3.84, 7.68, 24.32], [1.92, 5.76, 26.69], [3.84, 7.68, 26.82], [3.84, 3.83, 28.64], [3.84, 3.82, 30.44], [1.92, 5.74, 30.93], [0.01, 0.0, 7.43], [1.92, 9.6, 7.72], [1.92, 9.6, 9.54], [1.92, 9.6, 11.36], [3.84, 11.52, 11.54], [1.92, 9.6, 13.89], [3.84, 11.52, 14.08], [3.84, 11.52, 15.91], [3.84, 11.52, 17.74], [1.92, 9.6, 17.93], [3.84, 11.52, 20.28], [1.92, 9.6, 20.48], [1.92, 9.6, 22.3], [1.92, 9.6, 24.13], [3.84, 11.52, 24.32], [1.92, 9.6, 26.69], [3.84, -0.0, 26.82], [3.84, 7.67, 28.65], [3.84, 7.66, 30.44], [1.91, 9.58, 30.93], [2.53, 4.91, 43.05], [1.92, 6.06, 41.22], [2.53, 4.91, 39.43], [1.92, 6.06, 37.64], [2.53, 4.91, 35.83], [1.94, 6.06, 34.06], [2.53, 7.21, 43.05], [1.92, 8.37, 41.22], [2.53, 7.21, 39.43], [1.92, 8.36, 37.63], [2.53, 7.21, 35.83], [1.95, 8.37, 34.03], [0.61, 6.06, 43.05], [0.0, 7.21, 41.22], [0.61, 6.06, 39.43], [0.0, 7.21, 37.62], [0.61, 6.06, 35.82], [0.02, 7.21, 33.94], [2.53, 9.52, 43.05], [1.92, 10.67, 41.22], [2.53, 9.52, 39.43], [1.92, 10.67, 37.63], [2.53, 9.52, 35.84], [1.95, 10.67, 34.03], [0.61, 8.36, 43.05], [0.0, 9.52, 41.22], [0.61, 8.37, 39.43], [0.0, 9.52, 37.63], [0.61, 8.36, 35.81], [0.02, 9.52, 34.0], [2.53, 0.3, 43.05], [1.92, 1.45, 41.22], [2.53, 0.3, 39.43], [1.92, 1.45, 37.63], [2.53, 0.3, 35.83], [1.94, 1.45, 34.05], [0.61, 10.67, 43.05], [0.0, 0.3, 41.22], [0.61, 10.67, 39.43], [0.0, 0.3, 37.62], [0.61, 10.67, 35.81], [0.02, 0.3, 33.93], [2.53, 2.6, 43.05], [1.92, 3.76, 41.22], [2.53, 2.6, 39.43], [1.92, 3.76, 37.63], [2.53, 2.6, 35.83], [1.95, 3.76, 34.01], [0.61, 1.45, 43.05], [0.0, 2.6, 41.22], [0.61, 1.45, 39.43], [0.0, 2.6, 37.63], [0.61, 1.45, 35.82], [0.02, 2.6, 33.98], [0.61, 3.75, 43.05], [0.0, 4.91, 41.22], [0.61, 3.76, 39.43], [0.0, 4.91, 37.63], [0.61, 3.76, 35.81], [0.02, 4.92, 33.98]], "largest_force_eV_per_A": 0.009}, "notes_on_the_results": {"warnings": ["Alone, the slab of Sr₂ZnN₂ has states deep in its gap, as a face that isn't fully reconstructed does. Its bare levels, the dipole and the work may therefore be far from a real surface's, and so may the line-up where the crystals hardly bond.", "The Fermi level has reached r²SCAN's own valence band, whose carriers hold it back, so the barriers are less sure. The edges are read just behind the relaxed atoms."]}, "run_times": ["structure search with the learned potential PET-MAD and D3 (120 atoms): 158 s on 16 vCPUs (AMD EPYC).", "r²SCAN+rVV10 potentials and edges of a bulk crystal in our DFT code (5 atoms): 4 s on 16 vCPUs (AMD EPYC).", "HSE06 band edges of a bulk crystal in our DFT code (5 atoms): 6 s on 16 vCPUs (AMD EPYC).", "r²SCAN+rVV10 relaxation of a slab in our DFT code, 3 runs (60 to 120 atoms): 33 to 156 s each on 16 vCPUs (AMD EPYC, Intel Xeon).", "r²SCAN+rVV10 single point of a slab in our DFT code, 3 runs (60 to 120 atoms): 43 to 208 s each on 16 vCPUs (Intel Xeon)."]}